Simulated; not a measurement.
{"formula": "Ti3TaIn2", "space_group": "P-3m1", "property": "plasma frequency and Fermi velocity", "method": {"name": "r²SCAN", "program": "The DFT code and BoltzTraP2 26.3.1", "known_error": "In our tests on 28 metals, its plasma frequencies missed the measured ones by 13% in the median and were mostly too high, most of all in the magnets Fe and FeSn, at 1.7 and 2.6 times the measured."}, "notes": ["BoltzTraP2 interpolated the bands from 5439 irreducible k-points. The sums over the Fermi surface are at 300 K, without spin–orbit coupling. The plasma frequency is Drude's, unscreened. All electrons are taken to have one mean free path λ, which isn't calculated. Correlations that make electrons heavier are left out.", "These are the figures of the magnetic order that is given, and can change much with that order."], "caution": "The crystal's structure or ground state is in some doubt; see the notes after the results.", "structure": {"cell": {"a": 4.678, "c": 5.794}, "sites": [["Ti", "1a", 0, 0, 0], ["Ti", "2d", "1/3", "2/3", 0.3257], ["Ta", "1b", 0, 0, 0.5], ["In", "2d", "1/3", "2/3", 0.8069]], "relaxed_in": "r²SCAN", "starting_structure": "a guess, made by putting other elements into a known structure and scaling its cell"}, "values": {"plasma_frequency_eV": 2.24, "rms_fermi_velocity_1e5_m_per_s": 2.2, "resistivity_times_mean_free_path_1e-16_ohm_m2": 22.5, "lowest_plasma_frequency_eV": 1.95, "highest_plasma_frequency_eV": 2.37, "resistivity_times_mean_free_path_along_best_axis_1e-16_ohm_m2": 20.3, "resistivity_times_mean_free_path_along_worst_axis_1e-16_ohm_m2": 28.7}, "ground_state": {"method": "r²SCAN", "program": "dft", "energy_above_hull_meV_per_atom": 19, "magnetic_order": "antiferromagnetic", "kind_of_order_is_decided_in_this_method": false}, "notes_on_the_results": {"notes": ["The plasma frequency is 2.37 eV in the ab plane and 1.95 along c, with a root mean square of 2.24. On their own k-mesh, these sums have 0.73 states per eV and atom at the Fermi level.", "The resistivity times λ is 20.3 × 10⁻¹⁶ Ω m² in the ab plane and 28.7 along c, with a harmonic mean of 22.5.", "The remaining notes are on the crystal's structure and ground state.", "The magnetic order is undecided, since the lowest states are too close to rank with confidence. Only some starts reach its moments, and DFT often gives such a metal moments that the real one lacks, so this one's may not be real."]}, "run_times": {"this_property": ["r²SCAN single point with band energies, 19 runs (12 atoms, 540 k-points, spin-polarised): from 18 s (bands at 50 k-points) to 2.2 min (bands at 777 k-points) on 16 vCPUs, summing to 19 min.", "BoltzTraP2, band interpolation and Boltzmann transport, 5 runs (12 atoms, 16 bands): from 4 s (50 irreducible k-points) to 27 s (1,791 irreducible k-points) on 4 vCPUs (AMD EPYC), summing to 48 s.", "BoltzTraP2, band interpolation and Boltzmann transport (12 atoms, 16 bands, 5,439 irreducible k-points): 2.4 min on 32 vCPUs (AMD EPYC).", "Together these used 6.3 vCPU-hours."]}}